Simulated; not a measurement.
{"formula": "YVSn", "space_group": "P4/nmm", "property": "plasma frequency and Fermi velocity", "method": {"name": "r²SCAN", "program": "The DFT code and BoltzTraP2 26.3.1", "known_error": "In our tests on 28 metals, its plasma frequencies missed the measured ones by 13% in the median and were mostly too high, most of all in the magnets Fe and FeSn, at 1.7 and 2.6 times the measured."}, "notes": ["BoltzTraP2 interpolated the bands from 147 irreducible k-points. The sums over the Fermi surface are at 300 K, without spin–orbit coupling. The plasma frequency is Drude's, unscreened. All electrons are taken to have one mean free path λ, which isn't calculated. Correlations that make electrons heavier are left out.", "These are the figures of the magnetic order that is given, and can change much with that order.", "The remaining notes are on the crystal's structure and ground state.", "r²SCAN can give a metal moments that are too large, or that the real one lacks, and can choose the wrong order.", "r²SCAN's large moments on V made several metals' volumes over 5% too large in our tests."], "structure": {"origin_choice": 2, "cell": {"a": 4.231, "c": 7.834}, "sites": [["Y", "2c", 0.25, 0.25, 0.3424], ["V", "2a", 0.75, 0.25, 0], ["Sn", "2c", 0.25, 0.25, 0.7582]], "relaxed_in": "r²SCAN", "starting_structure": "a guess, made by putting other elements into a known structure and scaling its cell"}, "values": {"plasma_frequency_eV": 2.24, "rms_fermi_velocity_1e5_m_per_s": 2.16, "resistivity_times_mean_free_path_1e-16_ohm_m2": 22.6, "lowest_plasma_frequency_eV": 2.18, "highest_plasma_frequency_eV": 2.35, "resistivity_times_mean_free_path_along_best_axis_1e-16_ohm_m2": 22.0, "resistivity_times_mean_free_path_along_worst_axis_1e-16_ohm_m2": 23.0}, "ground_state": {"method": "r²SCAN", "program": "dft", "energy_above_hull_meV_per_atom": 112, "magnetic_order": "antiferromagnetic"}, "notes_on_the_results": {"notes": ["The plasma frequency is 2.18 eV in the ab plane and 2.35 along c, with a root mean square of 2.24. On their own k-mesh, these sums have 0.96 states per eV and atom at the Fermi level.", "The resistivity times λ is 23.0 × 10⁻¹⁶ Ω m² in the ab plane and 22.0 along c, with a harmonic mean of 22.6."]}, "run_times": {"this_property": ["r²SCAN single point with band energies, 3 runs (6 atoms, 648 k-points, spin-polarised): from 14 s (bands at 65 k-points) to 30 s (bands at 320 k-points) on 16 vCPUs (AMD EPYC), summing to 63 s.", "BoltzTraP2, band interpolation and Boltzmann transport, 2 runs (6 atoms, 10 bands): 4 s (65 irreducible k-points) and 5 s (147 irreducible k-points) on 4 vCPUs (AMD EPYC).", "Together these used 17 vCPU-minutes."]}}